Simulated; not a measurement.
{"material": "amorphous Ge₉Sb₈Te₇₀.₅Se₁₂.₄", "family": "chalcogenide glasses", "design": {"Ge": 9, "As": 0, "Sb": 8, "Si": 0, "Ga": 0, "chalcogens": {"Te": 85, "Se": 15}}, "nominal_atomic_percent": {"Ge": 9, "Sb": 8, "Te": 70.55, "Se": 12.45}, "method": "One small cell of this glass, which a learned potential quenched from the melt. r²SCAN-D3 in the DFT code relaxed the atoms without spin, in a cell whose volume the potential had set, and HSE06 was run on the result. A gap lies between a cell's highest filled and lowest empty levels at Γ. The gap without tail states leaves about four orbitals per hundred atoms out of each band. The formation energy is from the elements' crystals, with no correction. The quench is many orders of magnitude faster than any real melt's, and the glass has no hydrogen or pores, so a deposited film may be denser or lighter. This composition may crystallise or unmix when it is really melted. In tests r²SCAN-D3 lowered the potential's resting cells by 20 to 75 meV/atom, so the potential's structures are approximate.", "check_against_measurements": "None of these values has been checked against measurements.", "atoms_in_the_cell": {"Ge": 7, "Sb": 8, "Se": 9, "Te": 56}, "shows_crystalline_order": false, "formation_energy_ev_per_atom": 0.02, "r2scan_gap_ev": 0.236, "r2scan_gap_without_tail_states_ev": 1.058, "hse06_gap_ev": 0.328, "hse06_gap_without_tail_states_ev": 1.401, "relaxation": {"converged": true, "steps": 21, "energy_change_ev": -3.436, "largest_force_left_ev_per_angstrom": 0.042}, "structure_from_the_learned_potential": {"cubic_cell_side_angstrom": 14.091, "positions_angstrom": {"Ge": [[12.778, 8.705, 8.073], [8.661, 8.585, 1.596], [2.674, 3.276, 3.909], [7.094, 13.676, 13.407], [7.225, 7.437, 12.592], [8.602, 13.274, 8.193], [12.482, 9.729, 2.691]], "Sb": [[12.661, 3.063, 13.458], [12.903, 4.106, 3.297], [9.834, 0.115, 1.95], [1.369, 1.406, 10.836], [2.18, 5.113, 10.582], [11.264, 11.447, 6.436], [7.002, 2.766, 6.126], [10.378, 7.307, 4.663]], "Se": [[13.727, 10.653, 7.116], [1.159, 3.135, 12.886], [1.443, 3.199, 8.968], [8.694, 9.153, 13.368], [12.196, 13.235, 4.643], [10.511, 8.686, 7.516], [8.875, 12.682, 12.149], [1.245, 4.448, 2.403], [10.958, 13.111, 8.466]], "Te": [[3.38, 12.975, 2.731], [5.13, 10.223, 0.246], [13.471, 2.9, 5.763], [4.939, 4.471, 10.22], [1.408, 11.815, 11.997], [8.174, 5.606, 7.376], [12.431, 5.431, 10.267], [4.746, 2.437, 2.463], [10.627, 4.844, 6.176], [6.505, 5.808, 0.436], [3.813, 5.201, 0.233], [7.581, 9.924, 5.799], [2.153, 9.083, 5.395], [4.781, 12.9, 12.486], [10.906, 12.749, 13.791], [11.992, 1.252, 11.319], [13.933, 6.414, 7.395], [3.338, 4.801, 5.937], [10.772, 5.809, 12.553], [2.979, 10.998, 9.591], [7.748, 1.527, 8.992], [1.458, 1.248, 5.008], [9.959, 10.338, 3.116], [2.642, 10.615, 1.467], [7.152, 2.16, 13.077], [5.176, 8.521, 11.379], [4.845, 0.465, 8.387], [5.613, 6.973, 9.047], [8.278, 12.96, 5.566], [12.996, 11.537, 10.877], [13.193, 7.673, 4.15], [7.201, 13.108, 1.85], [6.635, 4.207, 3.597], [2.485, 0.76, 0.815], [2.376, 7.416, 13.344], [2.252, 13.285, 8.255], [2.19, 7.251, 8.65], [3.884, 11.235, 5.31], [8.506, 5.851, 10.968], [13.92, 6.78, 0.233], [7.422, 11.444, 9.639], [9.83, 6.279, 2.018], [9.365, 1.518, 5.169], [11.289, 3.037, 9.313], [12.773, 9.287, 0.141], [3.573, 6.997, 4.267], [12.852, 1.567, 1.863], [13.029, 8.765, 10.674], [5.108, 0.632, 5.572], [5.552, 10.385, 7.679], [13.905, 11.831, 3.367], [9.332, 2.596, 0.63], [6.187, 8.841, 2.526], [0.123, 13.495, 0.021], [7.141, 7.085, 5.108], [4.28, 1.456, 11.439]]}}, "structure_relaxed_by_dft": {"cubic_cell_side_angstrom": 14.091, "positions_angstrom": {"Ge": [[12.852, 8.481, 7.911], [8.384, 8.879, 1.961], [2.537, 3.266, 3.766], [7.324, 13.909, 13.331], [7.018, 7.795, 12.874], [8.79, 13.159, 8.347], [12.219, 9.735, 2.548]], "Sb": [[12.975, 3.189, 13.278], [12.805, 4.037, 2.978], [9.906, 0.157, 2.05], [1.548, 1.297, 10.957], [2.132, 5.21, 10.505], [11.344, 11.441, 6.484], [6.72, 2.653, 5.837], [10.282, 7.473, 4.91]], "Se": [[13.733, 10.392, 6.821], [1.475, 3.076, 12.962], [1.643, 3.085, 9.037], [8.199, 9.701, 13.807], [12.325, 13.196, 4.8], [10.55, 8.316, 7.406], [9.279, 13.045, 12.194], [1.138, 4.857, 2.625], [11.195, 13.338, 8.345]], "Te": [[3.103, 12.71, 2.934], [5.209, 10.403, 0.606], [13.175, 2.834, 5.486], [4.974, 4.96, 10.618], [1.797, 11.404, 11.673], [8.833, 5.023, 7.904], [12.254, 5.428, 10.507], [4.525, 2.621, 2.105], [10.252, 4.637, 5.565], [6.337, 6.174, 0.74], [3.631, 5.498, 0.119], [7.489, 8.727, 5.951], [2.113, 8.503, 5.116], [5.259, 12.974, 11.971], [11.068, 12.683, 13.99], [12.433, 1.195, 11.32], [14.007, 6.214, 7.401], [3.308, 4.456, 5.944], [10.427, 5.847, 12.624], [2.909, 11.309, 8.617], [7.769, 1.291, 9.125], [1.188, 1.222, 4.663], [9.868, 10.517, 3.346], [2.594, 10.344, 1.527], [7.191, 2.431, 13.38], [4.932, 8.963, 11.797], [4.888, 0.92, 8.284], [5.466, 7.477, 9.453], [8.128, 12.83, 5.811], [13.366, 11.614, 10.484], [12.893, 7.579, 3.885], [7.319, 13.216, 1.72], [6.564, 4.007, 3.32], [2.801, 0.342, 0.755], [2.164, 7.706, 13.388], [2.091, 13.858, 8.055], [2.364, 7.09, 8.378], [3.553, 10.719, 5.805], [8.466, 6.849, 10.875], [13.669, 6.865, 0.1], [8.178, 10.951, 9.616], [9.282, 6.484, 1.817], [9.166, 1.226, 5.247], [11.41, 3.03, 9.465], [12.5, 9.358, 14.063], [4.125, 6.632, 4.429], [13.014, 1.577, 1.546], [12.51, 9.023, 10.476], [4.97, 0.544, 5.386], [6.115, 10.413, 7.852], [13.639, 11.869, 3.048], [9.671, 2.566, 0.555], [6.078, 9.432, 3.144], [0.681, 13.177, 13.639], [6.621, 6.17, 6.508], [4.542, 1.493, 11.328]]}}, "run_times": ["a learned potential's quench at 0.5 K/ps in LAMMPS, 4 melts to a run, 4 runs (400 to 401 atoms): 3,901 to 4,018 s each on 4 vCPUs (AMD EPYC).", "a learned potential's quench of 6 small cells in LAMMPS (79 atoms): 142 s on 4 vCPUs (AMD EPYC).", "r²SCAN-D3 relaxation, 6 runs (78 to 80 atoms): 228 to 832 s each on 16 vCPUs (AMD EPYC, Intel Xeon).", "r²SCAN-D3 single point, 6 runs (78 to 80 atoms): 8 to 12 s each on 16 vCPUs (AMD EPYC).", "HSE06 single point, 6 runs (78 to 80 atoms): 27 to 66 s each on 16 vCPUs (AMD EPYC, Intel Xeon)."]}